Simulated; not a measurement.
{"property": "segregation of a dopant, solute or vacancy to a planar fault", "host": "Ta", "host_structure": "bcc", "fault": "coherent twin boundary on (1 1 2)", "guest": "W on a site of Ta", "series": ["Guests on sites of Ta at the coherent twin boundary on (1 1 2) in bcc Ta"], "definition": "A segregation energy is that of the cell with the guest at a site, less that with it at the reference, 8.8 Å from the fault's middle. A negative one means that the fault binds the guest. The crystal is mirrored across the boundary. As the clean fault relaxed, its two sides moved 0.5 Å sideways from the ideal structure's.", "method": "r²SCAN, with plane waves and PAW, in a fixed periodic cell of 156 sites, in which the faults lie 18 Å apart and the guest 9.3 Å from its images. The learned potential PET-MAD, which knows no charge, relaxed 15 starts, with the guest or its neighbours pushed off each site. r²SCAN relaxed every atom, from each ideal site, keeping each start's symmetry, with each grain's centre held sideways. The plane waves faded out smoothly about a cutoff of 330 eV, with Gaussian smearing of 0.2 eV, and energies are taken to zero width. It was relaxed on 4×4×1 k-points, and its energy is on 7×6×2 (generalised). The DFT code's search for lower electronic states ran on each final structure, on the coarser mesh, and included magnetic ones. PBEsol and RPBE repeated the main sites as single points on r²SCAN's structures, at 330 and 330 eV. The structures were scaled by 0.993 for PBEsol and 1.010 for RPBE, which brings the pure host to that functional's own volume. There is no spin–orbit coupling, and no vibration or temperature. Neighbours are listed out to 3.49 Å, or to 1.22 times the nearest one's distance if that is more.", "known_errors": "These segregation energies haven't been checked against measurements. Wider or longer cells, or denser k-meshes, moved the energies of ten substitutional solutes in nonmagnetic elemental metals by 0.005 eV (5%) on average, and at most by 0.02. Larger cells weren't tried in compounds. A search with three times the starts and no symmetry changed one of 13 cases drawn at random, none of them an interstitial, by over 0.01 eV. That was Ni in TiN, by 0.06, which can leave its site in several directions. A metal's expansion is an estimate, corrected by the finer mesh's stress and a guessed stiffness, and can differ by 0.05 Å from its relaxed structure's.", "segregation_energy_on_the_site_nearest_the_fault's_middle_eV": {"r2SCAN": 0.216, "PBEsol": 0.178, "RPBE": 0.191}, "agreement": "The methods agree on the sign. They span 0.038, or 19% of their mean size.", "lowest_site_near_the_fault": {"height_ang": -2.08, "segregation_energy_eV": {"r2SCAN": 0.027, "PBEsol": 0.027, "RPBE": 0.021}}, "sites": [{"height_ang": -0.67, "segregation_energy_eV": {"r2SCAN": 0.216, "PBEsol": 0.178, "RPBE": 0.191}, "r2SCAN": {"without_the_guest": {"neighbours_ang": "1 Ta at 2.810, 2 Ta at 2.856, 2 Ta at 2.862, 1 Ta at 2.909, 4 Ta at 3.054, 1 Ta at 3.258, 2 Ta at 3.385", "bader_charge_e": 0.02}, "neighbours_ang": "2 Ta at 2.785, 1 Ta at 2.800, 2 Ta at 2.818, 1 Ta at 2.857, 2 Ta at 3.047, 2 Ta at 3.067, 1 Ta at 3.260, 2 Ta at 3.389", "move_off_the_site_ang": 0.02, "bader_charge_e": -0.9, "segregation_on_the_coarser_mesh_eV": 0.222}}, {"height_ang": -2.08, "segregation_energy_eV": {"r2SCAN": 0.027, "PBEsol": 0.027, "RPBE": 0.021}, "r2SCAN": {"without_the_guest": {"neighbours_ang": "1 Ta at 2.810, 1 Ta at 2.824, 2 Ta at 2.843, 2 Ta at 2.856, 2 Ta at 2.862, 1 Ta at 3.281, 2 Ta at 3.289, 2 Ta at 3.385", "bader_charge_e": -0.04}, "neighbours_ang": "1 Ta at 2.766, 1 Ta at 2.773, 3 Ta at 2.805, 2 Ta at 2.812, 1 Ta at 2.818, 1 Ta at 3.307, 2 Ta at 3.312, 2 Ta at 3.400", "move_off_the_site_ang": 0.01, "bader_charge_e": -0.96, "segregation_on_the_coarser_mesh_eV": 0.029}}, {"height_ang": -3.38, "segregation_energy_eV": {"r2SCAN": 0.043}, "r2SCAN": {"without_the_guest": {"neighbours_ang": "2 Ta at 2.843, 3 Ta at 2.862, 2 Ta at 2.868, 1 Ta at 2.909, 1 Ta at 3.258, 2 Ta at 3.289, 2 Ta at 3.301, 1 Ta at 3.318", "bader_charge_e": 0.02}, "neighbours_ang": "3 Ta at 2.802, 3 Ta at 2.820, 1 Ta at 2.822, 1 Ta at 2.858, 1 Ta at 3.279, 4 Ta at 3.317, 1 Ta at 3.328", "move_off_the_site_ang": 0.01, "bader_charge_e": -0.91, "segregation_on_the_coarser_mesh_eV": 0.044}}, {"height_ang": -7.44, "segregation_energy_eV": {"r2SCAN": 0.003}, "r2SCAN": {"without_the_guest": {"neighbours_ang": "7 Ta at 2.862, 1 Ta at 2.866, 3 Ta at 3.302, 3 Ta at 3.309", "bader_charge_e": 0.0}, "neighbours_ang": "5 Ta at 2.812, 3 Ta at 2.815, 1 Ta at 3.317, 1 Ta at 3.325, 4 Ta at 3.332", "move_off_the_site_ang": 0.0, "bader_charge_e": -0.93, "segregation_on_the_coarser_mesh_eV": 0.003}}, {"height_ang": -8.79, "role": "the reference", "stands_at_eV": 0.0, "r2SCAN": {"without_the_guest": {"neighbours_ang": "8 Ta at 2.862, 6 Ta at 3.307", "bader_charge_e": 0.0}, "neighbours_ang": "8 Ta at 2.813, 2 Ta at 3.321, 4 Ta at 3.333", "move_off_the_site_ang": 0.0, "bader_charge_e": -0.94}}], "relaxation_volume_at_the_reference_from_the_cell's_pressure_r2SCAN_ang3": -2.5, "clean_fault_r2SCAN": {"energy_mJ_per_m2": 255, "expansion_along_the_normal_ang": 0.04, "volume_for_each_site_ang3": 18.09}, "perfect_crystal_r2SCAN": {"space_group": "Im-3m (229)", "unstrained_cell_to_which_the_indices_refer": {"a_ang": 3.305, "b_ang": 3.305, "c_ang": 3.305, "alpha": 90.0, "beta": 90.0, "gamma": 90.0}, "bulk_modulus_at_fixed_shape_and_sites_GPa": 200}, "structures_r2SCAN": {"about": "The atoms are those nearest the guest, in Å from it, with z along the fault's normal.", "cell_ang": [[0.0, -9.348, 0.0], [8.587, 4.674, 0.0], [0.0, 0.0, 35.15]], "at_a_height_of_-0.67_ang": ["W 0.000 0.000 0.000", "Ta -2.783 0.000 0.019", "Ta -0.559 0.000 2.730", "Ta 2.800 0.000 0.005", "Ta 0.852 -2.314 -1.364", "Ta 0.852 2.314 -1.364", "Ta -1.036 0.000 -2.663", "Ta -1.413 2.338 1.351", "Ta -1.413 -2.338 1.351", "Ta 1.435 -2.338 1.372", "Ta 1.435 2.338 1.372", "Ta 1.821 0.000 -2.704", "Ta -2.003 2.354 -1.391", "Ta -2.003 -2.354 -1.391", "Ta 2.292 0.000 2.771", "Ta -3.422 0.000 2.759", "Ta 3.722 -2.330 -1.379", "Ta 3.722 2.330 -1.379", "Ta -0.076 -2.335 -4.034", "Ta -0.076 2.336 -4.034", "Ta 0.010 4.674 0.026", "Ta 0.385 -2.336 4.066", "Ta 0.385 2.336 4.066", "Ta -3.904 0.000 -2.682", "Ta -4.284 2.340 1.361", "Ta -4.284 -2.340 1.361"], "at_the_reference": ["W 0.000 0.000 0.000", "Ta 0.944 0.000 2.649", "Ta -0.944 0.000 -2.649", "Ta 0.932 -2.299 -1.326", "Ta -0.932 2.299 1.326", "Ta 0.932 2.299 -1.326", "Ta -0.932 -2.299 1.326", "Ta 2.815 0.000 -0.003", "Ta -2.815 0.000 0.003", "Ta 1.911 0.000 -2.716", "Ta -1.911 0.000 2.716", "Ta 1.928 -2.356 1.355", "Ta -1.928 2.356 -1.355", "Ta 1.928 2.356 1.355", "Ta -1.928 -2.356 -1.355", "Ta -3.802 2.338 1.346", "Ta 3.802 -2.338 -1.346", "Ta -3.802 -2.338 1.346", "Ta 3.802 2.338 -1.346", "Ta 0.000 -2.335 4.036", "Ta 0.000 -2.335 -4.036", "Ta 0.000 2.335 4.036", "Ta 0.000 2.335 -4.036", "Ta 3.817 0.000 2.691", "Ta -3.817 0.000 -2.691", "Ta 0.000 -4.674 0.000"]}, "run_times": ["r²SCAN relaxation of the perfect crystal, in the DFT code (1 atoms): 18 s on 8 vCPUs (AMD EPYC).", "a search of a boundary's structures on the learned potential PET-MAD (26 atoms): 58 s on 16 vCPUs (AMD EPYC).", "r²SCAN relaxation of a fault, with single points of it and of the perfect crystal, in the DFT code, in which at least one calculation stopped for want of memory (26 atoms): 2,275 s on 16 vCPUs (AMD EPYC).", "a search of a guest's sites and forms on the learned potential PET-MAD (156 atoms): 47 s on 16 vCPUs (AMD EPYC).", "r²SCAN runs of the wide cell without a guest, in the DFT code, 2 runs (156 atoms): 1,081 to 1,662 s each on 16 vCPUs (AMD EPYC, Intel Xeon).", "r²SCAN relaxation and single point of a guest at one site, in the DFT code, 5 runs (156 atoms): 1,465 to 2,842 s each on 32 vCPUs (AMD EPYC, AMD EPYC 9755, Intel Xeon).", "PBEsol search for the perfect crystal's volume, in the DFT code (1 atoms): 7 s on 8 vCPUs (AMD EPYC).", "PBEsol single points on r²SCAN's structures, in the DFT code, 3 runs (156 atoms): 1,693 to 2,830 s each on 16 vCPUs (Intel Xeon, Intel Xeon 6975P-C).", "RPBE search for the perfect crystal's volume, in the DFT code (1 atoms): 6 s on 8 vCPUs (AMD EPYC).", "RPBE single points on r²SCAN's structures, in the DFT code, 3 runs (156 atoms): 1,058 to 3,249 s each on 16 vCPUs (AMD EPYC, AMD EPYC 9755, Intel Xeon 6975P-C)."]}